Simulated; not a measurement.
{"material": "a (001) superlattice of perovskite SrTiO₃ and BaZrO₃, with 3 and 1 planes of cations in turn, stress-free", "wanted": "its energy against competing phases", "series": ["a (001) superlattice of perovskite SrTiO₃ and another oxide, with 3 and 1 planes of cations in turn, stress-free: that oxide changes", "a (001) superlattice of perovskite SrTiO₃ and BaZrO₃, stress-free: the number of planes of each changes", "a (hkl) superlattice of perovskite SrTiO₃ and BaZrO₃, with 3 and 1 planes of cations in turn, stress-free: the layers' plane changes"], "method": "Plane-wave PAW DFT in VASP 6.6.1 (a patched build, r10), at 0 K and without spin, in a neutral periodic cell, Sr₆Ba₂Ti₆Zr₂O₂₄. It has a cutoff of 600 eV, mostly the GW potentials, a correction for Pulay stress, and 8 k-points, moved a quarter of a step off Γ. The learned potential PET-MAD searched for distortions from 34 shaken starts, and PBEsol relaxed its lowest 3 minima and went on from the lowest. Each functional relaxed the atoms and the lattice itself, and went on downhill wherever a vibration at Γ was unstable, alone or with a strain, whose stiffness was taken from the learned potential. So only distortions with this cell's period were tried. Each other phase has its own search and relaxations, in a cell and on a k-mesh of its own. HSE06's energies are for the r²SCAN+rVV10 structures, as PBEsol's on a fine k-mesh plus the hybrid's change from it on a coarse one.", "definitions": "A formula unit is that of the undoped host, SrTiO₃, with its share of any added or missing atoms. Energies have no zero-point or thermal part, and no surfaces. A cell's framework is the bonds of the cations on Ti's sites, up to 1.3 times each one's mean length. The cell counts as its phase while it keeps most of the ideal framework's bonds, gains few others, and keeps roughly its shape, so it may be tilted, distorted, or rebuilt around a dopant. Coordinations are Hoppe's effective ones. Other compounds of these elements, which weren't tried, may lie lower.", "known_errors": ["These energies have no check against measurements for such oxides.", "No superlattice has a check against measurements.", "In four cases, finer k-meshes moved these energies by up to 1.5 meV per formula unit (6% of that difference), and HSE06's by up to 4 meV (1% of that one).", "The learned potential slightly favours polar forms. Of the first 135 cells that were searched again from another seed, two ended lower, by 1 and 4 meV per formula unit. "], "a_formula_unit_could_split_into": {"perovskite SrTiO₃": 0.75, "perovskite BaZrO₃": 0.25}, "its energy over the compounds into which it could split, in meV per formula unit": {"r²SCAN+rVV10": 117.9, "PBEsol": 96.3, "LDA": 109.2, "HSE06": 114.3, "methods_agree_on_the_sign": "yes"}, "each_phase_in_r²SCAN+rVV10": {"perovskite": {"space_group": "Pc", "a_b_c_A": [3.988, 3.988, 3.97], "volume_per_formula_unit_A3": 63.13, "mean_bond_A_and_coordination": {"Sr": [2.753, 11.1], "Ba": [2.812, 10.6], "Ti": [1.944, 5.4], "Zr": [2.073, 5.9]}, "framework's_bonds": {"ideal": 48, "lost": 0, "new": 0}, "largest_shift_from_an_ideal_site_A": 0.51, "HSE06_gap_eV": 3.86}, "perovskite SrTiO₃": {"space_group": "Cc", "a_b_c_A": [3.899, 3.899, 3.894], "volume_per_formula_unit_A3": 59.2, "mean_bond_A_and_coordination": {"Sr": [2.743, 11.7], "Ti": [1.949, 5.9]}, "framework's_bonds": {"ideal": 24, "lost": 0, "new": 0}, "largest_shift_from_an_ideal_site_A": 0.13, "HSE06_gap_eV": 3.49}, "perovskite BaZrO₃": {"space_group": "I4/mcm", "a_b_c_A": [4.192, 4.197, 4.192], "volume_per_formula_unit_A3": 73.77, "mean_bond_A_and_coordination": {"Ba": [2.96, 11.9], "Zr": [2.098, 6.0]}, "framework's_bonds": {"ideal": 24, "lost": 0, "new": 0}, "largest_shift_from_an_ideal_site_A": 0.1, "HSE06_gap_eV": 4.75}}, "run_times": ["a search with the learned potential PET-MAD, 3 runs (20 to 40 atoms): 70 to 326 s each on 16 vCPUs (AMD EPYC, Intel Xeon).", "PBEsol relaxation in VASP, 4 runs (40 atoms): 232 to 1,036 s each on 32 vCPUs (AMD EPYC, Intel Xeon).", "PBEsol forces on displaced atoms in VASP, 7 runs (40 atoms): 1,333 to 2,278 s each on 32 vCPUs (AMD EPYC, Intel Xeon).", "r²SCAN+rVV10 relaxation in VASP, 2 runs (40 atoms): 701 to 1,690 s each on 32 vCPUs (AMD EPYC).", "PBEsol permittivity and Born charges by perturbation theory in VASP, 2 runs (40 atoms): 1,336 to 2,226 s each on 32 vCPUs (AMD EPYC).", "r²SCAN+rVV10 forces on displaced atoms in VASP, 6 runs (40 atoms): 837 to 1,658 s each on 32 vCPUs (AMD EPYC).", "r²SCAN+rVV10 relaxation under constant forces in VASP, 4 runs (40 atoms): 621 to 1,756 s each on 32 vCPUs (AMD EPYC).", "r²SCAN+rVV10 levels on a fine mesh in VASP (40 atoms): 499 s on 32 vCPUs (Intel Xeon).", "PBEsol relaxation under constant forces in VASP, 2 runs (40 atoms): 344 to 473 s each on 32 vCPUs (AMD EPYC, Intel Xeon).", "PBEsol levels on a fine mesh in VASP, 2 runs (40 atoms): 313 to 561 s each on 32 vCPUs (AMD EPYC, Intel Xeon).", "LDA relaxation in VASP (40 atoms): 388 s on 32 vCPUs (Intel Xeon).", "LDA forces on displaced atoms in VASP, 3 runs (40 atoms): 236 to 1,183 s each on 32 vCPUs (AMD EPYC, Intel Xeon).", "LDA permittivity and Born charges by perturbation theory in VASP (40 atoms): 3,270 s on 32 vCPUs (Intel Xeon).", "LDA relaxation under constant forces in VASP, 2 runs (40 atoms): 340 to 519 s each on 32 vCPUs (AMD EPYC).", "LDA levels on a fine mesh in VASP (40 atoms): 451 s on 32 vCPUs (AMD EPYC).", "HSE06 single point in VASP, 3 runs (20 to 40 atoms): 317 to 1,790 s each on 32 vCPUs (AMD EPYC).", "dielectric-dependent hybrid single point in VASP (40 atoms): 1,710 s on 32 vCPUs (Intel Xeon).", "PBEsol relaxation in VASP, 6 runs (20 atoms): 125 to 1,376 s each on 16 vCPUs (AMD EPYC, Intel Xeon).", "PBEsol forces on displaced atoms in VASP, 3 runs (20 atoms): 1,087 to 1,289 s each on 16 vCPUs (AMD EPYC).", "r²SCAN+rVV10 relaxation in VASP, 4 runs (20 atoms): 293 to 1,271 s each on 16 vCPUs (AMD EPYC, Intel Xeon).", "PBEsol permittivity and Born charges by perturbation theory in VASP, 2 runs (20 atoms): 784 to 1,308 s each on 16 vCPUs (AMD EPYC).", "r²SCAN+rVV10 forces on displaced atoms in VASP, 5 runs (20 atoms): 593 to 1,099 s each on 16 vCPUs (AMD EPYC).", "LDA relaxation in VASP, 2 runs (20 atoms): 296 to 856 s each on 16 vCPUs (AMD EPYC).", "LDA forces on displaced atoms in VASP, 3 runs (20 atoms): 135 to 508 s each on 16 vCPUs (AMD EPYC).", "PBEsol levels on a fine mesh in VASP, 2 runs (20 atoms): 147 to 176 s each on 16 vCPUs (AMD EPYC, Intel Xeon)."]}